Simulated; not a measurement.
{"material": "P4/nmm SnO(001) on C2/c PrNbO₄(010)", "family": "junctions of semiconductors and insulators", "design": {"substrate": "PrNbO4", "film": "SnO", "fit": 1}, "method": "One abrupt interface between two stoichiometric slabs in vacuum, at 0 K, with the film strained to the substrate. Indices are on the axes of each space group's standard setting. Each crystal was relaxed beforehand in r²SCAN+rVV10 in VASP. The learned potential PET-MAD ranked its faces and endings, and with D3 chose the arrangement, and but for magnetic metals and some other magnets set the film's thinning and inner displacements and each slab's far face, which DFT holds as they are. r²SCAN+rVV10 in our DFT code (PAW, 480 eV, dipole correction) relaxed up to 6 Å on each side of the interface, and the same atoms of each slab alone, for up to three pairs of endings. The values are those of the pair with the highest work of separation less the cost of its two cuts, which is the potential's less what the bare slabs gain in DFT. Band edges are those of the unstrained bulk crystals in HSE06, plus any spin–orbit shift from r²SCAN in VASP, lined up by the atoms' potentials in each slab's middle, and followed to the interface along any field there.", "check_against_measurements": {"summary": "The valence offsets were compared with published measurements on 103 pairs, whatever face was measured, and the conduction offsets on 40, many of them derived from measured gaps. They were 0.91 and 0.93 eV off (root mean square). Half of the valence offsets were within 0.38 eV, but 19 missed by over 1 eV, and the worst by 3.9 eV. Sorted afterwards, those with a face that is said to be made neutral by a partly filled plane, or with a warning of a field, did no better than predicting no change, and those with a gap of over 6 eV were about 1.2 eV off. The work and the dipole are unchecked. About a fifth of the library was added after this comparison: most of its magnets, ordered alloys and semimetals, every crystal of over 24 atoms, and those with Pr, Nd or a noble gas.", "properties": {"valence offset": {"bar": "missed, with a mean error in a change of 0.92 eV, against a bar of 0.35 and 1.76 for predicting no change", "least_change_taken_as_resolved": "0.95 eV"}, "conduction offset": {"bar": "missed, with a mean error in a change of 0.70 eV, against a bar of 0.35 and 1.42 for predicting no change", "least_change_taken_as_resolved": "0.95 eV"}}}, "warnings": ["The 4f electrons of Pr are held in the core, as for a trivalent atom, by pslibrary's PAW files with an added f projector that was set by agreement with VASP.", "In real PrNbO₄, 4f levels can lie inside this gap, which may then be narrower by over 1 eV, with a higher valence edge, and neither code has them.", "Nothing tests how far the two crystals would react in time, or whether this interface could be grown. Other faces, endings or oxygen contents can give very different values."], "caution": "Some of these results are doubtful; see the notes after them.", "substrate": {"formula": "PrNbO4", "space_group": "C2/c", "lattice_lengths_A": [7.299, 11.378, 5.19], "face": "(010)", "cells_in_the_ending": 1, "outer_planes_before_relaxing": "O₂, PrNb at 1.0 Å, O₂ at 2.0 Å, O₂ at 2.7 Å", "on_the_relaxed_bare_face": "each element's outermost atom lies at a depth of 0.0 Å for O, 0.9 Å for Pr and 1.1 Å for Nb", "hse06_gap_eV": 5.24, "r2scan_rvv10_gap_without_spin_orbit_coupling_eV": 4.17, "spin_orbit_coupling_included": true, "bare_ionisation_energy_eV": 7.96, "bare_electron_affinity_eV": 2.73}, "film": {"formula": "SnO", "space_group": "P4/nmm", "lattice_lengths_A": [3.797, 3.797, 4.771], "face": "(001)", "cells_in_the_ending": 1, "outer_planes_before_relaxing": "Sn, O₂ at 1.2 Å, Sn at 2.3 Å", "on_the_relaxed_bare_face": "each element's outermost atom lies at a depth of 0.0 Å for Sn and 1.1 Å for O", "note": "The lattice lengths are the unstrained crystal's, and the bare levels the strained film's.", "hse06_gap_eV": 0.24, "r2scan_rvv10_gap_without_spin_orbit_coupling_eV": -0.01, "spin_orbit_coupling_included": true, "bare_ionisation_energy_eV": 4.36, "bare_electron_affinity_eV": 4.12}, "fit": "2 cells of SnO(001) on 1 of PrNbO₄(010), with [1-10] along [001], in 28.4 Å² and 88 atoms; the film is strained by +3.7% and −5.0% in the plane and +1.1% along its normal", "values": {"valence_offset_eV": 3.39, "conduction_offset_eV": -1.61, "work_of_separation_J_per_m2": 0.63, "shortest_distance_across_A": 3.19, "interface_dipole_eV": -0.22, "alignment": "straddling (type I), with the lower conduction edge in SnO and the higher valence edge in SnO"}, "standard_errors": {}, "definitions": {"valence_offset_eV": "The film's valence edge less the substrate's.", "conduction_offset_eV": "The film's conduction edge less the substrate's.", "work_of_separation_J_per_m2": "The energy to part the interface into two relaxed slabs, with the film still strained.", "shortest_distance_across_A": "The shortest distance between an atom of the substrate and one of the film.", "interface_dipole_eV": "How far joining raises the film's levels against the substrate's, from where a common vacuum level puts them."}, "search": ["the learned potential PET-MAD, with D3's dispersion, relaxed 32 placings, and has a work of separation of 0.56 J/m² for this one", "PrNbO₄ ends, before relaxing and in one cell of its face, in O₂, PrNb at 1.0 Å, O₂ at 2.0 Å, O₂ at 2.7 Å", "SnO ends, before relaxing and in one cell of its face, in Sn, O₂ at 1.2 Å, Sn at 2.3 Å", "the potential has no spin, and was given La in place of Pr"], "other_endings": [], "bonding": "shortest distance across 3.19 Å (Sn–O, the film's atom first); contacts within 1.17 times their covalent radii and 0.7 Å of both atoms' shortest: Sn–Pr 7.0 per nm² at 3.55–3.56 Å", "structure": {"cell_A": [[5.19, 0.0, 0.0], [0.367, 5.478, 0.0], [0.0, 0.0, 60.48]], "symbols": "O O Pr Nb O O O O Nb Pr O O O O Pr Nb O O O O Nb Pr O O O O Pr Nb O O O O Nb Pr O O O O Pr Nb O O O O Nb Pr O O Sn O O Sn Sn O O Sn Sn O O Sn Sn O O Sn Sn O O Sn Sn O O Sn Sn O O Sn Sn O O Sn Sn O O Sn Sn O O Sn", "substrate_atoms": 48, "positions_from_the_learned_potential_A": [[2.64, 4.43, 7.27], [0.32, 1.07, 7.27], [4.07, 2.74, 8.14], [1.29, 0.01, 8.38], [0.44, 4.21, 9.19], [2.53, 1.27, 9.19], [5.04, 1.33, 9.99], [3.11, 4.15, 9.99], [3.89, 0.0, 10.77], [1.48, 2.74, 11.08], [2.71, 0.82, 11.94], [5.44, 4.66, 11.94], [5.27, 1.91, 12.98], [2.88, 3.57, 12.98], [1.66, 5.48, 13.87], [4.08, 2.74, 14.13], [2.97, 1.43, 14.97], [5.18, 4.05, 14.97], [2.59, 4.05, 15.71], [0.37, 1.43, 15.71], [1.48, 2.74, 16.55], [3.89, 0.0, 16.81], [0.29, 3.57, 17.69], [2.68, 1.91, 17.69], [2.86, 4.65, 18.67], [0.1, 0.83, 18.67], [4.08, 2.74, 19.56], [1.3, 0.0, 19.82], [0.56, 4.16, 20.65], [2.41, 1.31, 20.65], [5.0, 1.31, 21.4], [3.15, 4.16, 21.4], [3.89, 0.0, 22.24], [1.48, 2.74, 22.49], [2.7, 0.83, 23.38], [5.45, 4.65, 23.38], [5.25, 1.91, 24.43], [2.9, 3.56, 24.43], [1.67, 5.47, 25.27], [4.08, 2.74, 25.6], [2.91, 1.43, 26.39], [5.24, 4.05, 26.39], [2.7, 4.0, 27.15], [0.25, 1.47, 27.15], [1.48, 2.73, 27.94], [4.26, 5.47, 28.26], [0.52, 3.77, 29.1], [2.44, 1.7, 29.1], [2.68, 1.36, 53.21], [1.47, 2.73, 51.98], [1.65, 5.47, 52.11], [5.27, 1.36, 50.89], [2.68, 1.35, 48.25], [1.47, 2.72, 47.03], [1.65, 5.46, 47.15], [5.27, 1.35, 45.93], [2.68, 1.35, 43.42], [1.47, 2.72, 42.21], [1.65, 5.46, 42.33], [5.27, 1.35, 41.11], [2.68, 1.35, 38.6], [1.47, 2.72, 37.39], [1.65, 5.46, 37.5], [5.27, 1.35, 36.29], [2.65, 1.38, 33.57], [1.47, 2.73, 32.24], [1.65, 5.47, 32.45], [5.25, 1.35, 31.26], [5.45, 4.1, 53.21], [4.25, 5.47, 51.98], [4.06, 2.73, 52.11], [2.86, 4.1, 50.89], [5.45, 4.09, 48.25], [4.25, 5.46, 47.03], [4.06, 2.72, 47.15], [2.86, 4.09, 45.93], [5.45, 4.09, 43.42], [4.25, 5.46, 42.21], [4.06, 2.72, 42.33], [2.86, 4.09, 41.11], [5.45, 4.09, 38.6], [4.25, 5.46, 37.39], [4.06, 2.72, 37.5], [2.86, 4.09, 36.29], [0.28, 4.09, 33.57], [4.25, 5.47, 32.46], [4.06, 2.73, 32.48], [2.88, 4.12, 31.26]], "relaxed_positions_A": [[2.64, 4.43, 7.27], [0.32, 1.07, 7.27], [4.07, 2.74, 8.14], [1.29, 0.01, 8.38], [0.44, 4.21, 9.19], [2.53, 1.27, 9.19], [5.04, 1.33, 9.99], [3.11, 4.15, 9.99], [3.89, 0.0, 10.77], [1.48, 2.74, 11.08], [2.71, 0.82, 11.94], [5.44, 4.66, 11.94], [5.27, 1.91, 12.98], [2.88, 3.57, 12.98], [1.66, 5.48, 13.87], [4.08, 2.74, 14.13], [2.97, 1.43, 14.97], [5.18, 4.05, 14.97], [2.59, 4.05, 15.71], [0.37, 1.43, 15.71], [1.48, 2.74, 16.55], [3.89, 0.0, 16.81], [0.29, 3.57, 17.69], [2.68, 1.91, 17.69], [2.86, 4.65, 18.67], [0.1, 0.83, 18.67], [4.08, 2.74, 19.56], [1.3, 0.0, 19.82], [0.56, 4.16, 20.65], [2.41, 1.31, 20.65], [5.0, 1.31, 21.4], [3.15, 4.16, 21.4], [3.89, 0.0, 22.24], [1.48, 2.74, 22.49], [2.7, 0.83, 23.38], [5.45, 4.65, 23.38], [5.26, 1.91, 24.39], [2.89, 3.57, 24.39], [1.66, 5.48, 25.26], [4.07, 2.74, 25.55], [2.92, 1.43, 26.35], [5.23, 4.05, 26.35], [2.69, 4.02, 27.13], [0.27, 1.45, 27.13], [1.48, 2.74, 27.93], [4.26, 5.48, 28.18], [0.5, 3.77, 29.08], [2.46, 1.7, 29.08], [2.68, 1.37, 52.93], [1.47, 2.74, 51.69], [1.65, 5.48, 51.82], [5.27, 1.37, 50.6], [2.68, 1.36, 47.96], [1.47, 2.73, 46.74], [1.66, 5.47, 46.86], [5.27, 1.36, 45.64], [2.68, 1.36, 43.14], [1.47, 2.73, 41.92], [1.66, 5.47, 42.04], [5.27, 1.36, 40.82], [2.68, 1.36, 38.32], [1.47, 2.73, 37.1], [1.66, 5.47, 37.22], [5.27, 1.36, 36.0], [2.66, 1.38, 33.48], [1.47, 2.73, 32.14], [1.65, 5.47, 32.38], [5.25, 1.35, 31.17], [5.46, 4.11, 52.93], [4.25, 5.48, 51.69], [4.07, 2.74, 51.82], [2.86, 4.11, 50.6], [5.46, 4.1, 47.96], [4.25, 5.47, 46.74], [4.07, 2.73, 46.86], [2.86, 4.1, 45.64], [5.46, 4.1, 43.14], [4.25, 5.47, 41.92], [4.07, 2.73, 42.04], [2.86, 4.1, 40.82], [5.46, 4.1, 38.32], [4.25, 5.47, 37.1], [4.07, 2.73, 37.22], [2.86, 4.1, 36.0], [0.28, 4.08, 33.48], [4.25, 5.47, 32.4], [4.07, 2.73, 32.38], [2.88, 4.12, 31.17]], "largest_force_eV_per_A": 0.053}, "notes_on_the_results": {"warnings": ["r²SCAN all but closes SnO's gap, so its edges are less sure."]}, "run_times": ["structure search with the learned potential PET-MAD and D3 (88 atoms): 130 s on 16 vCPUs (Intel Xeon).", "r²SCAN+rVV10 potentials and edges of a bulk crystal in our DFT code, 2 runs (4 to 12 atoms): 7 s each on 16 vCPUs (AMD EPYC, Intel Xeon).", "HSE06 band edges of a bulk crystal in our DFT code (12 atoms): 40 s on 16 vCPUs (AMD EPYC).", "HSE06 band edges of a bulk crystal in our DFT code (4 atoms): 8 s on 16 vCPUs (AMD EPYC).", "r²SCAN+rVV10 relaxation of a slab in our DFT code, 3 runs (40 to 88 atoms): 52 to 259 s each on 16 vCPUs (AMD EPYC, Intel Xeon).", "r²SCAN+rVV10 single point of a slab in our DFT code, 3 runs (40 to 88 atoms): 21 to 99 s each on 16 vCPUs (Intel Xeon)."]}